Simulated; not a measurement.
{"material": "F-43m YNiSb(110) on F-43m GaSb(110)", "family": "junctions of semiconductors and insulators", "design": {"substrate": "GaSb", "film": "YNiSb", "fit": 1}, "method": "One abrupt interface between two stoichiometric slabs in vacuum, at 0 K, with the film strained to the substrate. Indices are on the axes of each space group's standard setting. Each crystal was relaxed beforehand in r²SCAN+rVV10 in VASP. The learned potential PET-MAD ranked its faces and endings, and with D3 chose the arrangement, and but for magnetic metals and some other magnets set the film's thinning and inner displacements and each slab's far face, which DFT holds as they are. r²SCAN+rVV10 in our DFT code (PAW, 480 eV, dipole correction) relaxed up to 6 Å on each side of the interface, and the same atoms of each slab alone, for up to three pairs of endings. The values are those of the pair with the highest work of separation less the cost of its two cuts, which is the potential's less what the bare slabs gain in DFT. Band edges are those of the unstrained bulk crystals in HSE06, plus any spin–orbit shift from r²SCAN in VASP, lined up by the atoms' potentials in each slab's middle, and followed to the interface along any field there.", "check_against_measurements": {"summary": "The valence offsets were compared with published measurements on 103 pairs, whatever face was measured, and the conduction offsets on 40, many of them derived from measured gaps. They were 0.91 and 0.93 eV off (root mean square). Half of the valence offsets were within 0.38 eV, but 19 missed by over 1 eV, and the worst by 3.9 eV. Sorted afterwards, those with a face that is said to be made neutral by a partly filled plane, or with a warning of a field, did no better than predicting no change, and those with a gap of over 6 eV were about 1.2 eV off. The work and the dipole are unchecked. About a fifth of the library was added after this comparison: most of its magnets, ordered alloys and semimetals, every crystal of over 24 atoms, and those with Pr, Nd or a noble gas.", "properties": {"valence offset": {"bar": "missed, with a mean error in a change of 0.92 eV, against a bar of 0.35 and 1.76 for predicting no change", "least_change_taken_as_resolved": "0.95 eV"}, "conduction offset": {"bar": "missed, with a mean error in a change of 0.70 eV, against a bar of 0.35 and 1.42 for predicting no change", "least_change_taken_as_resolved": "0.95 eV"}}}, "known_limit": "Our DFT code often warns that a k-mesh, which is shifted off Γ, lacks the crystal's symmetry. For 107 bulk crystals with that warning, the HSE06 gaps were within 0.1 eV of VASP's. Its effect on the slabs is untested.", "warnings": ["Nothing tests how far the two crystals would react in time, or whether this interface could be grown. Other faces, endings or oxygen contents can give very different values."], "caution": "Some of these results are doubtful; see the notes after them.", "substrate": {"formula": "GaSb", "space_group": "F-43m", "lattice_lengths_A": [6.11, 6.11, 6.11], "face": "(110)", "cells_in_the_ending": 1, "outer_planes_before_relaxing": "GaSb, GaSb at 2.2 Å", "on_the_relaxed_bare_face": "each element's outermost atom lies at a depth of 0.0 Å for Sb and 0.8 Å for Ga", "hse06_gap_eV": 0.61, "r2scan_rvv10_gap_without_spin_orbit_coupling_eV": 0.49, "spin_orbit_coupling_included": true, "bare_ionisation_energy_eV": 4.57, "bare_electron_affinity_eV": 3.95}, "film": {"formula": "YNiSb", "space_group": "F-43m", "lattice_lengths_A": [6.312, 6.312, 6.312], "face": "(110)", "cells_in_the_ending": 1, "outer_planes_before_relaxing": "YNiSb, YNiSb at 2.2 Å", "on_the_relaxed_bare_face": "each element's outermost atom lies at a depth of 0.0 Å for Sb, 0.1 Å for Y and 0.3 Å for Ni", "note": "The lattice lengths are the unstrained crystal's, and the bare levels the strained film's.", "hse06_gap_eV": 0.4, "r2scan_rvv10_gap_without_spin_orbit_coupling_eV": 0.4, "spin_orbit_coupling_included": true, "bare_ionisation_energy_eV": 3.77, "bare_electron_affinity_eV": 3.37}, "fit": "1 cell of YNiSb(110) on 1 of GaSb(110), with [1-10] along [1-10], in 26.4 Å² and 52 atoms; the film is strained by −3.2% and −3.2% in the plane and +2.3% along its normal", "values": {"valence_offset_eV": 0.33, "conduction_offset_eV": 0.12, "work_of_separation_J_per_m2": 1.89, "shortest_distance_across_A": 2.62, "interface_dipole_eV": -0.47, "alignment": "between types I and II, as the two conduction edges are nearly level"}, "standard_errors": {"valence_offset_eV": 0.2, "conduction_offset_eV": 0.2, "interface_dipole_eV": 0.2}, "definitions": {"valence_offset_eV": "The film's valence edge less the substrate's.", "conduction_offset_eV": "The film's conduction edge less the substrate's.", "work_of_separation_J_per_m2": "The energy to part the interface into two relaxed slabs, with the film still strained.", "shortest_distance_across_A": "The shortest distance between an atom of the substrate and one of the film.", "interface_dipole_eV": "How far joining raises the film's levels against the substrate's, from where a common vacuum level puts them.", "standard_errors": "Rough allowances for tied endings, a field in a slab, charge in r²SCAN's bands or a semimetal's gap on the k-mesh. They aren't statistical, and leave out the method's own error."}, "search": ["the learned potential PET-MAD, with D3's dispersion, relaxed 32 placings, and has a work of separation of 1.86 J/m² for this one", "GaSb ends, before relaxing and in one cell of its face, in GaSb, GaSb at 2.2 Å", "YNiSb ends, before relaxing and in one cell of its face, in YNiSb, YNiSb at 2.2 Å"], "other_endings": [], "bonding": "shortest distance across 2.62 Å (Ni–Sb, the film's atom first); contacts within 1.17 times their covalent radii and 0.7 Å of both atoms' shortest: Ni–Sb 3.8 per nm² at 2.62 Å, Sb–Ga 3.8 per nm² at 2.75 Å, Y–Ga 3.8 per nm² at 2.89 Å, Y–Sb 7.6 per nm² at 3.13 Å", "structure": {"cell_A": [[4.32, 0.0, 0.0], [0.0, 6.11, 0.0], [0.0, 0.0, 60.48]], "symbols": "Ga Sb Ga Sb Ga Sb Ga Sb Ga Sb Ga Sb Ga Sb Ga Sb Ga Sb Ga Sb Ga Sb Y Ni Sb Y Ni Sb Y Ni Sb Y Ni Sb Y Ni Sb Y Ni Sb Y Ni Sb Y Ni Sb Y Ni Sb Y Ni Sb", "substrate_atoms": 22, "positions_from_the_learned_potential_A": [[4.31, 0.46, 8.65], [2.15, 1.74, 7.87], [2.16, 3.03, 10.21], [0.0, 4.57, 10.34], [0.0, 0.01, 12.48], [2.16, 1.55, 12.44], [2.16, 3.05, 14.63], [0.0, 4.58, 14.63], [0.0, 0.0, 16.79], [2.16, 1.53, 16.79], [2.16, 3.05, 18.95], [0.0, 4.58, 18.95], [0.0, 0.0, 21.11], [2.16, 1.53, 21.11], [2.16, 3.05, 23.27], [0.0, 4.58, 23.27], [4.31, 0.01, 25.41], [2.15, 1.53, 25.43], [2.15, 3.04, 27.59], [4.31, 4.56, 27.54], [4.31, 6.04, 29.66], [2.15, 1.64, 29.82], [2.15, 4.59, 52.56], [4.31, 0.13, 52.35], [2.15, 1.55, 52.61], [4.31, 1.58, 50.24], [2.15, 3.15, 50.24], [4.31, 4.64, 50.26], [2.15, 4.62, 47.97], [4.31, 0.07, 47.97], [2.15, 1.59, 47.97], [4.31, 1.57, 45.69], [2.15, 3.13, 45.69], [4.31, 4.65, 45.69], [2.15, 4.62, 43.4], [4.31, 0.07, 43.4], [2.15, 1.59, 43.4], [4.31, 1.57, 41.12], [2.15, 3.13, 41.12], [4.31, 4.65, 41.12], [2.15, 4.62, 38.84], [4.31, 0.07, 38.84], [2.15, 1.59, 38.84], [4.31, 1.57, 36.58], [2.15, 3.13, 36.57], [4.31, 4.65, 36.57], [2.15, 4.63, 34.27], [4.31, 0.07, 34.33], [2.15, 1.6, 34.31], [4.31, 1.54, 32.08], [2.15, 3.12, 31.99], [4.31, 4.58, 31.99]], "relaxed_positions_A": [[4.31, 0.46, 8.65], [2.15, 1.74, 7.87], [2.16, 3.03, 10.21], [0.0, 4.57, 10.34], [0.0, 0.01, 12.48], [2.16, 1.55, 12.44], [2.16, 3.05, 14.63], [0.0, 4.58, 14.63], [0.0, 0.0, 16.79], [2.16, 1.53, 16.79], [2.16, 3.05, 18.95], [0.0, 4.58, 18.95], [0.0, 0.0, 21.11], [2.16, 1.53, 21.11], [2.16, 3.05, 23.27], [0.0, 4.58, 23.27], [4.32, 0.02, 25.41], [2.15, 1.54, 25.43], [2.15, 3.04, 27.6], [4.31, 4.57, 27.54], [4.31, 6.05, 29.67], [2.15, 1.66, 29.83], [2.15, 4.58, 52.58], [4.31, 0.13, 52.37], [2.15, 1.54, 52.64], [4.31, 1.57, 50.26], [2.15, 3.15, 50.27], [4.31, 4.63, 50.29], [2.15, 4.62, 48.0], [4.31, 0.07, 48.0], [2.15, 1.59, 48.0], [4.31, 1.57, 45.71], [2.15, 3.13, 45.71], [4.31, 4.64, 45.71], [2.15, 4.62, 43.43], [4.31, 0.07, 43.43], [2.15, 1.59, 43.43], [4.31, 1.57, 41.15], [2.15, 3.13, 41.15], [4.31, 4.64, 41.15], [2.15, 4.62, 38.87], [4.31, 0.07, 38.87], [2.15, 1.59, 38.87], [4.31, 1.57, 36.6], [2.15, 3.13, 36.58], [4.31, 4.64, 36.58], [2.15, 4.63, 34.28], [4.31, 0.07, 34.33], [2.15, 1.59, 34.33], [4.31, 1.53, 32.09], [2.15, 3.1, 32.02], [4.31, 4.57, 32.0]], "largest_force_eV_per_A": 0.022}, "notes_on_the_results": {"warnings": ["In the slab of YNiSb, the elements' potentials have shifted from the bulk's by amounts that differ by 0.30 eV, and their mean places its edges.", "In r²SCAN's narrower gaps the two crystals' bands overlap, so charge that passes between them may make the offsets too small."]}, "run_times": ["structure search with the learned potential PET-MAD and D3 (52 atoms): 98 s on 16 vCPUs (AMD EPYC).", "r²SCAN+rVV10 potentials and edges of a bulk crystal in our DFT code, 2 runs (2 to 3 atoms): 4 to 7 s each on 16 vCPUs (AMD EPYC, Intel Xeon).", "HSE06 band edges of a bulk crystal in our DFT code, 2 runs (2 to 3 atoms): 7 to 8 s each on 16 vCPUs (AMD EPYC).", "r²SCAN+rVV10 relaxation of a slab in our DFT code, 3 runs (22 to 52 atoms): 35 to 109 s each on 16 vCPUs (AMD EPYC).", "r²SCAN+rVV10 single point of a slab in our DFT code, 3 runs (22 to 52 atoms): 33 to 160 s each on 16 vCPUs (AMD EPYC, Intel Xeon)."]}